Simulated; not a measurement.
{"formula": "Sc2RuCu2", "space_group": "I4/mmm", "property": "plasma frequency and Fermi velocity", "method": {"name": "r²SCAN", "program": "The DFT code and BoltzTraP2 26.3.1", "known_error": "In our tests on 28 metals, its plasma frequencies missed the measured ones by 13% in the median and were mostly too high, most of all in the magnets Fe and FeSn, at 1.7 and 2.6 times the measured."}, "notes": ["BoltzTraP2 interpolated the bands from 244 irreducible k-points. The sums over the Fermi surface are at 300 K, without spin–orbit coupling. The plasma frequency is Drude's, unscreened. All electrons are taken to have one mean free path λ, which isn't calculated. Correlations that make electrons heavier are left out."], "structure": {"cell": {"a": 3.228, "c": 14.888}, "sites": [["Sc", "4e", 0, 0, 0.3968], ["Ru", "2a", 0, 0, 0], ["Cu", "4e", 0, 0, 0.2111]], "relaxed_in": "r²SCAN", "starting_structure": "a guess, made by putting other elements into another crystal's structure, and relaxing or resizing it with learned potentials"}, "values": {"plasma_frequency_eV": 4.26, "rms_fermi_velocity_1e5_m_per_s": 5.18, "resistivity_times_mean_free_path_1e-16_ohm_m2": 14.9, "lowest_plasma_frequency_eV": 4.24, "highest_plasma_frequency_eV": 4.29, "resistivity_times_mean_free_path_along_best_axis_1e-16_ohm_m2": 14.8, "resistivity_times_mean_free_path_along_worst_axis_1e-16_ohm_m2": 15.0}, "ground_state": {"method": "r²SCAN", "program": "dft", "energy_above_hull_meV_per_atom": 0, "magnetic_order": "none"}, "notes_on_the_results": {"notes": ["The plasma frequency is 4.24 eV in the ab plane and 4.29 along c, with a root mean square of 4.26. On their own k-mesh, these sums have 0.40 states per eV and atom at the Fermi level.", "The resistivity times λ is 14.8 × 10⁻¹⁶ Ω m² in the ab plane and 15.0 along c, with a harmonic mean of 14.9."]}, "run_times": {"this_property": ["r²SCAN single point with band energies, 3 runs (5 atoms, 576 k-points): from 12 s (bands at 108 k-points) to 21 s (bands at 320 k-points) on 4 vCPUs (AMD EPYC), summing to 46 s.", "BoltzTraP2, band interpolation and Boltzmann transport, 2 runs (5 atoms, 3 bands): 5 s (108 irreducible k-points) and 5 s (244 irreducible k-points) on 4 vCPUs (Intel Xeon).", "Together these used 3.7 vCPU-minutes."]}}